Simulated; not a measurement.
{"property": "wetting of a surface by a metal: the energies of its first pseudomorphic layers", "metal": "Ru", "substrate": "Hf(0001)", "series": ["Whole layers on Hf(0001), by the metal", "Whole layers of Ru, by the substrate"], "slab": "The slab was cut from the bulk crystal, and its lowest 2 atoms are held. Its cell has 8 atoms.", "method": "Plane-wave PAW DFT, with a dipole correction, a 15×15 k-mesh and 0.15 eV of Gaussian smearing, from which the energies are extrapolated to none. r²SCAN+rVV10 (cutoff 450 eV) chose the structures. PBEsol (420 eV), rev-vdW-DF2 (420 eV) and RPBE (420 eV) relaxed those again wherever they give a value, with no wider search. Each of these has its own lattice constant, with r²SCAN+rVV10's c/a. In the DFT code each final energy had a search for lower electronic states with collinear spins, which doesn't try every magnetic order. There is no spin–orbit, zero-point or thermal term, and no vibrations were calculated. The free atom is in each method's lowest state, which needn't be the real atom's.", "search": "Each layer has one atom in the face's smallest cell. It was relaxed from each deep hollow of the best stack so far. Each method then relaxed the best again from a shifted start with no symmetry, while the other places may be saddles. The buried layer began as the first, with its atom and the substrate's top one swapped. The face's smallest cell allows nothing with a longer period, such as a slightly denser or looser layer, a dislocation, a ripple, or an alloy or antiferromagnetic order within a layer, any of which could lie lower. The clean face is unreconstructed too, which favours wetting where the real one reconstructs.", "definitions": "A layer's energy is the best stack's with it less the best without it, for each atom, over the unstrained bulk metal. If the first is negative, a whole layer is lower than large islands on this bare surface, so the metal wets it in equilibrium. If it's positive, this pseudomorphic layer alone doesn't wet.", "known_errors": "This method missed our own mark against measurements. In r²SCAN+rVV10 the first layer's sign gave the observed growth in 29 of 35 pairs, and wrongly said 'wets' in 1 and 'does not wet' in 5, while guessing that metals alone are wetted gets 29. Most of the latter misses are cobalt's. Real growth needn't be in equilibrium, and no nitride or carbide was among those pairs. On twelve of their own faces, metals' layers, which should be zero, were within 0.04 eV of it (about 1% of their cohesive energies). The smallest cell can hold a layer that isn't stable. Growing a stack layer by layer can miss a lower one. ", "doubts": ["Some of these results are doubtful; see the notes after them."], "layers'_energies_over_the_bulk_metal_eV": {"layer 1": {"r²SCAN+rVV10": 0.05, "PBEsol": 0.16, "rev-vdW-DF2": 0.07, "RPBE": -0.08}, "layer 2": {"r²SCAN+rVV10": 1.45, "PBEsol": 1.69, "rev-vdW-DF2": 1.61, "RPBE": 1.55}, "layer 3": {"r²SCAN+rVV10": 0.73, "PBEsol": 0.72, "rev-vdW-DF2": 0.66, "RPBE": 0.68}}, "agreement_on_the_sign": {"layer 1": "the methods disagree", "layer 2": "all 4 methods agree", "layer 3": "all 4 methods agree"}, "first_layer's_change_of_the_surface_energy_J_per_m2": {"r²SCAN+rVV10": 0.08, "PBEsol": 0.3, "rev-vdW-DF2": 0.13, "RPBE": -0.13}, "first_layer's_binding_against_free_atoms_eV": {"r²SCAN+rVV10": 6.62, "PBEsol": 7.6, "rev-vdW-DF2": 7.09, "RPBE": 6.05}, "first_layer_buried_under_the_substrate's_top_layer_over_lying_on_it_eV": {"r²SCAN+rVV10": -0.46, "PBEsol": -0.44, "rev-vdW-DF2": -0.42, "RPBE": -0.32}, "free_atom's_unpaired_electrons": {"r²SCAN+rVV10": 4.0, "PBEsol": 4.0, "rev-vdW-DF2": 4.0, "RPBE": 4.0}, "bulk_metal_cohesive_energy_eV": {"r²SCAN+rVV10": 6.67, "PBEsol": 7.77, "rev-vdW-DF2": 7.16, "RPBE": 5.98}, "in_r²SCAN+rVV10": {"surface_cell_ang": [[3.186, 0.0], [1.593, 2.759]], "bulk_metal": "hcp, with a = 2.697 Å and c = 4.253 Å", "principal_strains_of_the_layers_percent": {"against its own hcp (0001)": [18.2, 18.2]}, "clean_slab": {"work_function_eV": 4.35}, "with 1 layer": {"neighbours_beneath_from_the_first_layer_up": ["3 Hf at 2.54 Å"], "top_layer's_other_places_over_this_one_eV": {"3 Hf at 2.53 Å, and straight above Hf at a depth of 4.44 Å": 0.02}, "Hirshfeld_moments_from_the_first_layer_up_muB": [0.0], "top_layer's_d_band_centre_within_-10_to_8_eV_of_the_Fermi_level_eV": -0.88, "work_function_eV": 4.2, "atoms_ang": ["Hf 0.000 0.000 2.000", "Hf 3.186 1.840 4.513", "Hf 0.000 0.000 7.076", "Hf 3.186 1.840 9.572", "Hf 0.000 0.000 12.092", "Hf 3.186 1.840 14.618", "Hf 0.000 0.000 17.085", "Hf 3.186 1.840 19.785", "Ru 6.372 3.679 21.533"]}, "with 2 layers": {"neighbours_beneath_from_the_first_layer_up": ["3 Hf at 2.75 Å", "3 Ru at 2.48 Å, and straight above Hf at a depth of 3.71 Å"], "top_layer's_other_places_over_this_one_eV": {"3 Ru at 2.51 Å, and straight above Hf at a depth of 6.34 Å": 0.34}, "Hirshfeld_moments_from_the_first_layer_up_muB": [0.7, 1.88], "top_layer's_d_band_centre_within_-10_to_8_eV_of_the_Fermi_level_eV": -1.46, "work_function_eV": 4.55, "atoms_ang": ["Hf 0.000 0.000 2.000", "Hf 3.186 1.840 4.513", "Hf 0.001 0.000 7.076", "Hf 3.187 1.840 9.572", "Hf 0.002 0.001 12.095", "Hf 3.189 1.841 14.598", "Hf 0.003 0.002 17.120", "Hf 3.190 1.842 19.666", "Ru 6.376 3.682 21.712", "Ru 7.970 4.601 23.374"]}, "with 3 layers": {"neighbours_beneath_from_the_first_layer_up": ["3 Hf at 2.63 Å", "3 Ru at 2.66 Å, and straight above Hf at a depth of 3.81 Å", "3 Ru at 2.46 Å, and straight above Ru at a depth of 3.56 Å"], "top_layer's_other_places_over_this_one_eV": {"3 Ru at 2.48 Å, and straight above Hf at a depth of 8.08 Å": 0.12}, "Hirshfeld_moments_from_the_first_layer_up_muB": [0.24, 1.3, 1.86], "top_layer's_d_band_centre_within_-10_to_8_eV_of_the_Fermi_level_eV": -1.33, "work_function_eV": 4.44, "atoms_ang": ["Hf 0.000 0.000 2.000", "Hf 3.186 1.840 4.513", "Hf 0.000 0.000 7.075", "Hf 3.187 1.840 9.573", "Hf 0.001 0.001 12.092", "Hf 3.187 1.841 14.607", "Hf 0.001 0.002 17.105", "Hf 3.187 1.842 19.704", "Ru 6.372 3.683 21.586", "Ru 7.966 4.603 23.512", "Ru 11.152 6.442 25.143"]}, "with the buried layer": {"top_atoms_ang": ["Hf 3.186 1.839 14.592", "Hf 0.002 0.001 17.135", "Ru 3.188 1.840 19.141", "Hf 4.781 2.760 21.002"]}}, "notes_on_the_results": {"doubts": ["The clean slab is magnetic in r²SCAN+rVV10 and RPBE, which may be an artefact, and the energies there include whatever of that magnetism the metal quenches."]}, "run_times": ["r²SCAN+rVV10 relaxation of a bulk metal in the DFT code, 2 runs (2 atoms): 12 to 16 s each on 8 vCPUs (AMD EPYC).", "r²SCAN+rVV10 relaxation of a clean slab (8 atoms): 300 s on 16 vCPUs (AMD EPYC).", "r²SCAN+rVV10 relaxation of whole layers, with the search for lower states, in the DFT code, 8 runs (9 to 11 atoms): 274 to 808 s each on 8 vCPUs (AMD EPYC).", "r²SCAN+rVV10 relaxation of whole layers from a shifted start, with no symmetry, in the DFT code, 4 runs (9 to 11 atoms): 136 to 436 s each on 8 vCPUs (AMD EPYC, Intel Xeon).", "PBEsol relaxation of a bulk metal in the DFT code, 2 runs (2 atoms): 8 to 10 s each on 8 vCPUs (AMD EPYC).", "PBEsol relaxation of a clean slab (8 atoms): 28 s on 16 vCPUs (AMD EPYC).", "PBEsol relaxation of whole layers, with the search for lower states, in the DFT code, 4 runs (9 to 11 atoms): 91 to 327 s each on 8 vCPUs (AMD EPYC).", "PBEsol relaxation of whole layers from a shifted start, with no symmetry, in the DFT code, 4 runs (9 to 11 atoms): 65 to 172 s each on 8 vCPUs (AMD EPYC).", "rev-vdW-DF2 relaxation of a bulk metal in the DFT code, 2 runs (2 atoms): 9 to 12 s each on 8 vCPUs (AMD EPYC).", "rev-vdW-DF2 relaxation of a clean slab (8 atoms): 25 s on 16 vCPUs (AMD EPYC).", "rev-vdW-DF2 relaxation of whole layers, with the search for lower states, in the DFT code, 4 runs (9 to 11 atoms): 125 to 353 s each on 8 vCPUs (AMD EPYC).", "rev-vdW-DF2 relaxation of whole layers from a shifted start, with no symmetry, in the DFT code, 4 runs (9 to 11 atoms): 77 to 174 s each on 8 vCPUs (AMD EPYC, Intel Xeon).", "RPBE relaxation of a bulk metal in the DFT code, 2 runs (2 atoms): 8 to 22 s each on 8 vCPUs (AMD EPYC).", "RPBE relaxation of a clean slab (8 atoms): 32 s on 16 vCPUs (AMD EPYC).", "RPBE relaxation of whole layers, with the search for lower states, in the DFT code, 4 runs (9 to 11 atoms): 154 to 327 s each on 8 vCPUs (AMD EPYC).", "RPBE relaxation of whole layers from a shifted start, with no symmetry, in the DFT code, 4 runs (9 to 11 atoms): 111 to 183 s each on 8 vCPUs (AMD EPYC).", "r²SCAN+rVV10 single point of a clean slab, with the search for lower states, in the DFT code (8 atoms): 186 s on 16 vCPUs (AMD EPYC).", "r²SCAN+rVV10 states of a free atom in the DFT code (1 atoms): 40 s on 8 vCPUs (AMD EPYC).", "PBEsol single point of a clean slab, with the search for lower states, in the DFT code (8 atoms): 90 s on 16 vCPUs (AMD EPYC).", "PBEsol states of a free atom in the DFT code (1 atoms): 14 s on 8 vCPUs (AMD EPYC).", "rev-vdW-DF2 single point of a clean slab, with the search for lower states, in the DFT code (8 atoms): 69 s on 16 vCPUs (AMD EPYC).", "rev-vdW-DF2 states of a free atom in the DFT code (1 atoms): 24 s on 8 vCPUs (AMD EPYC).", "RPBE single point of a clean slab, with the search for lower states, in the DFT code (8 atoms): 120 s on 16 vCPUs (AMD EPYC).", "RPBE states of a free atom in the DFT code (1 atoms): 16 s on 8 vCPUs (AMD EPYC)."]}